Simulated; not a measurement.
{"formula": "Sr6Bi2Ga12O27", "space_group": "R3", "property": "elastic stiffness", "method": {"name": "r²SCAN, from the stresses under strains of about 1% with the atoms relaxed, at 0 K", "program": "dft", "known_error": "In our tests of r²SCAN on semiconductors and insulators without moments, the bulk modulus was typically 6% from the measured one (167 crystals), and the shear modulus 4%, mostly too high (57)."}, "notes": ["The constants are the independent ones, in Voigt's notation, with x along a and y in the plane of a and b.", "The first three moduli are a polycrystal's, as Hill's means of Reuss's and Voigt's bounds, and they give the sound speeds and the Debye temperature. The hydrostatic bulk modulus is a single crystal's, in the limit of zero pressure. The minimum conductivity is Cahill's estimate of what vibrations alone would carry in the same solid fully disordered, at high temperature, and isn't the crystal's.", "An elastically stable crystal can still have unstable vibrations.", "The values leave out spin–orbit coupling.", "The remaining notes are on the crystal's structure and ground state.", "With spin–orbit coupling a gap in r²SCAN is usually too narrow, so it needn't be nearer the real one than the gap without."], "caution": "The crystal's structure or ground state is in some doubt; see the notes after the results.", "values": {"bulk_modulus_GPa": 82.3, "shear_modulus_GPa": 39.3, "young_modulus_GPa": 102, "poisson_ratio": 0.29, "elastically_stable": true, "elastic_constants_GPa": {"C11": 131, "C12": 54.0, "C13": 59.8, "C33": 132, "C44": 43.1, "C14": 4.5, "C15": 0.1}, "density_g_per_cm3": 5.33, "hydrostatic_bulk_modulus_GPa": 82.2, "bulk_modulus_bounds_GPa": [82.2, 82.3], "shear_modulus_bounds_GPa": [39.0, 39.6], "universal_anisotropy_index": 0.08, "bulk_over_shear_modulus": 2.09, "young_moduli_along_x_y_z_GPa": [96.1, 96.1, 93.4], "linear_compressibilities_along_x_y_z_per_TPa": [4.19, 4.19, 3.78], "longitudinal_sound_speed_km_per_s": 5.03, "transverse_sound_speed_km_per_s": 2.72, "mean_sound_speed_km_per_s": 3.03, "debye_temperature_K": 369, "minimum_lattice_thermal_conductivity_W_per_m_K": 0.97}, "structure": {"cell": {"a": 18.149, "c": 7.254}, "sites": [["Sr", "9b", 0.0837, 0.5226, 0], ["Sr", "9b", 0.1943, 0.7768, 0.816], ["Bi", "3a", 0, 0, 0.0135], ["Bi", "3a", 0, 0, 0.4271], ["Ga", "9b", 0.0218, 0.2821, 0.9594], ["Ga", "9b", 0.072, 0.6874, 0.1804], ["Ga", "9b", 0.0751, 0.875, 0.7829], ["Ga", "9b", 0.1948, 0.0745, 0.7008], ["O", "9b", 0, 0.088, 0.2238], ["O", "9b", 0.0152, 0.7395, 0.2696], ["O", "9b", 0.0329, 0.1494, 0.6213], ["O", "9b", 0.0494, 0.5909, 0.3052], ["O", "9b", 0.0685, 0.3901, 0.8704], ["O", "9b", 0.0741, 0.5172, 0.6346], ["O", "9b", 0.1278, 0.3862, 0.5053], ["O", "9b", 0.1498, 0.1196, 0.8705], ["O", "9b", 0.187, 0.7656, 0.1739]], "relaxed_in": "r²SCAN", "starting_structure": "a guess, made by putting other elements into another crystal's structure, and relaxing or resizing it with learned potentials"}, "ground_state": {"method": "r²SCAN", "program": "dft", "energy_above_hull_meV_per_atom": 0, "magnetic_order": "none"}, "notes_on_the_results": {"notes": ["The remaining notes are on the crystal's structure and ground state.", "The ground state's band edges weren't searched for again with spin–orbit coupling, so its gap with that may be too wide.", "Without spin–orbit coupling, a wide gap in r²SCAN of an oxide of Bi is typically within about 10% of the measured edge of absorption."]}, "run_times": {"this_property": ["r²SCAN relaxation in a fixed cell for the elastic constants, 5 runs (47 atoms, 32 k-points): from 23 s (4 steps) to 3.2 min (5 steps) on 16 vCPUs, summing to 7.0 min."]}}